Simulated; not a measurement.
{"material": "R-3m Ge₄As₂Te₇(0001) on P6₃/mmc MoTe₂(0001)", "family": "junctions of semiconductors and insulators", "design": {"substrate": "MoTe2", "film": "Ge4As2Te7", "fit": 1}, "method": "One abrupt interface between two stoichiometric slabs in vacuum, at 0 K, with the film strained to the substrate. Indices are on the axes of each space group's standard setting. Each crystal was relaxed beforehand in r²SCAN+rVV10 in VASP. The learned potential PET-MAD ranked its faces and endings, and with D3 chose the arrangement, and but for magnetic metals and some other magnets set the film's thinning and inner displacements and each slab's far face, which DFT holds as they are. r²SCAN+rVV10 in our DFT code (PAW, 480 eV, dipole correction) relaxed up to 6 Å on each side of the interface, and the same atoms of each slab alone, for up to three pairs of endings. The values are those of the pair with the highest work of separation less the cost of its two cuts, which is the potential's less what the bare slabs gain in DFT. Band edges are those of the unstrained bulk crystals in HSE06, plus any spin–orbit shift, lined up by the atoms' potentials in each slab's middle, and followed to the interface along any field there. The spin–orbit shifts of Ge₄As₂Te₇ are HSE06's own, on that build. They're how far the whole zone's edges move, against the mean potential, when the coupling is turned on. The spin–orbit shifts of MoTe₂ are from r²SCAN in VASP. A bare slab's levels follow its field only until a band edge reaches the Fermi level, but the dipole follows it all the way, as the joined cell's levels do.", "check_against_measurements": {"summary": "The valence offsets were compared with published measurements on 103 pairs, whatever face was measured, and the conduction offsets on 40, many of them derived from measured gaps. They were 0.91 and 0.93 eV off (root mean square). Half of the valence offsets were within 0.38 eV, but 19 missed by over 1 eV, and the worst by 3.9 eV. Sorted afterwards, those with a face that is said to be made neutral by a partly filled plane, or with a warning of a field, did no better than predicting no change, and those with a gap of over 6 eV were about 1.2 eV off. The work and the dipole are unchecked. About a fifth of the library was added after this comparison: most of its magnets, ordered alloys and semimetals, every crystal of over 24 atoms, and those with Pr, Nd or a noble gas.", "properties": {"valence offset": {"bar": "missed, with a mean error in a change of 0.92 eV, against a bar of 0.35 and 1.76 for predicting no change", "least_change_taken_as_resolved": "0.95 eV"}, "conduction offset": {"bar": "missed, with a mean error in a change of 0.70 eV, against a bar of 0.35 and 1.42 for predicting no change", "least_change_taken_as_resolved": "0.95 eV"}}}, "known_limit": "Our DFT code often warns that a k-mesh, which is shifted off Γ, lacks the crystal's symmetry. For 107 bulk crystals with that warning, the HSE06 gaps were within 0.1 eV of VASP's. Its effect on the slabs is untested.", "warnings": ["Nothing tests how far the two crystals would react in time, or whether this interface could be grown. Other faces, endings or oxygen contents can give very different values."], "caution": "Some of these results are doubtful; see the notes after them.", "substrate": {"formula": "MoTe2", "space_group": "P6_3/mmc", "lattice_lengths_A": [3.546, 3.546, 14.239], "face": "(0001)", "cells_in_the_ending": 1, "outer_planes_before_relaxing": "Te, Mo at 1.8 Å", "on_the_relaxed_bare_face": "each element's outermost atom lies at a depth of 0.0 Å for Te and 1.8 Å for Mo", "hse06_gap_eV": 1.19, "r2scan_rvv10_gap_without_spin_orbit_coupling_eV": 0.9, "spin_orbit_coupling_included": true, "bare_ionisation_energy_eV": 5.14, "bare_electron_affinity_eV": 3.95}, "film": {"formula": "Ge4As2Te7", "space_group": "R-3m", "lattice_lengths_A": [4.142, 4.142, 70.963], "face": "(0001)", "cells_in_the_ending": 1, "outer_planes_before_relaxing": "Te, As at 1.5 Å", "on_the_relaxed_bare_face": "each element's outermost atom lies at a depth of 0.0 Å for Te, 1.5 Å for As and 5.1 Å for Ge", "note": "The lattice lengths are the unstrained crystal's, and the bare levels the strained film's.", "hse06_gap_eV": 0.12, "r2scan_rvv10_gap_without_spin_orbit_coupling_eV": 0.11, "spin_orbit_coupling_included": true, "bare_ionisation_energy_eV": 4.48, "bare_electron_affinity_eV": 4.35}, "fit": "3 cells of Ge₄As₂Te₇(0001) on 4 of MoTe₂(0001), with [1-100] along [11-20], in 43.6 Å² and 87 atoms; the film is strained by −1.2% and −1.2% in the plane and +1.3% along its normal", "values": {"valence_offset_eV": 0.76, "conduction_offset_eV": -0.31, "work_of_separation_J_per_m2": 0.28, "shortest_distance_across_A": 3.85, "interface_dipole_eV": 0.01, "alignment": "straddling (type I), with the lower conduction edge in Ge₄As₂Te₇ and the higher valence edge in Ge₄As₂Te₇"}, "standard_errors": {}, "definitions": {"valence_offset_eV": "The film's valence edge less the substrate's.", "conduction_offset_eV": "The film's conduction edge less the substrate's.", "work_of_separation_J_per_m2": "The energy to part the interface into two relaxed slabs, with the film still strained.", "shortest_distance_across_A": "The shortest distance between an atom of the substrate and one of the film.", "interface_dipole_eV": "How far joining raises the film's levels against the substrate's, from where a common vacuum level puts them."}, "search": ["the learned potential PET-MAD, with D3's dispersion, relaxed 32 placings, and has a work of separation of 0.31 J/m² for this one", "MoTe₂ ends, before relaxing and in one cell of its face, in Te, Mo at 1.8 Å", "Ge₄As₂Te₇ ends, before relaxing and in one cell of its face, in Te, As at 1.5 Å"], "other_endings": [], "bonding": "shortest distance across 3.85 Å (Te–Te, the film's atom first); contacts within 1.17 times their covalent radii and 0.7 Å of both atoms' shortest: none", "structure": {"cell_A": [[7.092, 0.0, 0.0], [-3.546, 6.142, 0.0], [0.0, 0.0, 64.0]], "symbols": "Te Mo Te Te Mo Te Te Mo Te Te Mo Te Te Mo Te Te Mo Te Te Mo Te Te Mo Te Te Mo Te Te Mo Te Te Mo Te Te Mo Te Te Mo Te Te Mo Te Te Mo Te Te Mo Te Te As Te Ge Te Ge Te Ge Te Ge Te As Te Te As Te Ge Te Ge Te Ge Te Ge Te As Te Te As Te Ge Te Ge Te Ge Te Ge Te As Te", "substrate_atoms": 48, "positions_from_the_learned_potential_A": [[1.77, 1.02, 7.34], [-0.01, 2.05, 9.13], [1.77, 1.02, 10.93], [0.0, 2.05, 14.4], [1.77, 1.02, 16.2], [0.0, 2.05, 18.0], [1.77, 1.02, 21.52], [0.0, 2.05, 23.32], [1.77, 1.02, 25.12], [0.02, 2.05, 28.59], [1.79, 1.02, 30.39], [0.03, 2.05, 32.17], [-0.0, 4.09, 7.34], [-1.78, 5.12, 9.13], [-0.01, 4.09, 10.93], [-1.77, 5.12, 14.4], [0.0, 4.09, 16.2], [-1.77, 5.12, 18.0], [0.0, 4.09, 21.52], [-1.77, 5.12, 23.32], [0.0, 4.09, 25.12], [-1.77, 5.11, 28.59], [0.01, 4.1, 30.38], [-1.77, 5.1, 32.17], [5.31, 1.02, 7.34], [3.54, 2.05, 9.13], [5.31, 1.02, 10.93], [3.55, 2.05, 14.4], [5.32, 1.02, 16.2], [3.55, 2.05, 18.0], [5.32, 1.02, 21.52], [3.55, 2.05, 23.32], [5.32, 1.02, 25.12], [3.56, 2.05, 28.59], [5.33, 1.03, 30.39], [3.56, 2.05, 32.18], [3.54, 4.09, 7.34], [1.77, 5.12, 9.13], [3.54, 4.09, 10.93], [1.77, 5.12, 14.4], [3.55, 4.09, 16.2], [1.77, 5.12, 18.0], [3.55, 4.09, 21.52], [1.77, 5.12, 23.32], [3.55, 4.09, 25.12], [1.78, 5.12, 28.59], [3.55, 4.09, 30.39], [1.78, 5.14, 32.17], [-1.15, 2.05, 56.66], [4.67, 4.14, 55.1], [0.03, 0.01, 53.24], [2.31, 0.04, 51.57], [-2.33, 4.1, 49.72], [7.04, 0.04, 48.0], [-1.14, 6.14, 46.2], [4.68, 4.13, 44.45], [-3.5, 6.14, 42.69], [2.32, 4.13, 40.89], [-2.31, 4.11, 39.19], [7.03, 0.03, 37.34], [-1.18, 2.05, 35.78], [2.39, 4.1, 56.66], [4.67, 0.04, 55.1], [3.57, 2.06, 53.24], [5.86, 2.08, 51.57], [4.76, 0.0, 49.72], [3.5, 2.08, 48.0], [-1.14, 2.04, 46.2], [4.68, 0.04, 44.45], [3.59, 2.04, 42.69], [2.32, 0.04, 40.89], [1.23, 6.13, 39.19], [3.5, 2.08, 37.35], [2.43, 4.07, 35.77], [2.39, 0.0, 56.66], [1.13, 2.09, 55.1], [0.03, 4.1, 53.24], [2.31, 4.13, 51.57], [1.22, 2.05, 49.72], [-0.05, 4.13, 48.0], [2.41, 4.09, 46.2], [1.14, 2.08, 44.45], [0.05, 4.09, 42.69], [5.87, 2.09, 40.89], [1.21, 2.05, 39.19], [-0.06, 4.13, 37.34], [2.43, 0.04, 35.77]], "relaxed_positions_A": [[1.77, 1.02, 7.34], [-0.01, 2.05, 9.13], [1.77, 1.02, 10.93], [0.0, 2.05, 14.4], [1.77, 1.02, 16.2], [0.0, 2.05, 18.0], [1.77, 1.02, 21.52], [0.0, 2.05, 23.32], [1.77, 1.02, 25.12], [0.02, 2.05, 28.58], [1.79, 1.02, 30.38], [0.03, 2.05, 32.16], [-0.0, 4.09, 7.34], [-1.78, 5.12, 9.13], [-0.01, 4.09, 10.93], [-1.77, 5.12, 14.4], [0.0, 4.09, 16.2], [-1.77, 5.12, 18.0], [0.0, 4.09, 21.52], [-1.77, 5.12, 23.32], [0.0, 4.09, 25.12], [-1.77, 5.11, 28.58], [0.01, 4.1, 30.37], [-1.77, 5.1, 32.16], [5.31, 1.02, 7.34], [3.54, 2.05, 9.13], [5.31, 1.02, 10.93], [3.55, 2.05, 14.4], [5.32, 1.02, 16.2], [3.55, 2.05, 18.0], [5.32, 1.02, 21.52], [3.55, 2.05, 23.32], [5.32, 1.02, 25.12], [3.56, 2.05, 28.58], [5.33, 1.04, 30.38], [3.56, 2.05, 32.18], [3.54, 4.09, 7.34], [1.77, 5.12, 9.13], [3.54, 4.09, 10.93], [1.77, 5.12, 14.4], [3.55, 4.09, 16.2], [1.77, 5.12, 18.0], [3.55, 4.09, 21.52], [1.77, 5.12, 23.32], [3.55, 4.09, 25.12], [1.78, 5.13, 28.58], [3.54, 4.09, 30.38], [1.77, 5.14, 32.16], [-1.15, 2.05, 56.69], [4.68, 4.14, 55.13], [0.03, 0.01, 53.27], [2.32, 0.04, 51.6], [-2.32, 4.1, 49.75], [7.05, 0.04, 48.03], [-1.13, 6.14, 46.23], [4.69, 4.13, 44.48], [-3.49, 6.14, 42.72], [2.33, 4.13, 40.92], [-2.3, 4.11, 39.22], [7.01, 0.04, 37.35], [-1.18, 2.04, 35.82], [2.4, 4.1, 56.69], [4.68, 0.04, 55.13], [3.58, 2.06, 53.27], [5.86, 2.08, 51.6], [4.77, 0.0, 49.75], [3.5, 2.08, 48.03], [-1.13, 2.04, 46.23], [4.69, 0.04, 44.48], [3.6, 2.04, 42.72], [2.33, 0.04, 40.92], [1.24, 6.13, 39.22], [3.48, 2.08, 37.35], [2.44, 4.07, 35.8], [2.4, 0.0, 56.69], [1.13, 2.09, 55.13], [0.03, 4.1, 53.27], [2.32, 4.13, 51.6], [1.22, 2.05, 49.75], [-0.04, 4.13, 48.03], [2.42, 4.09, 46.23], [1.14, 2.08, 44.48], [0.05, 4.09, 42.72], [5.87, 2.09, 40.92], [1.22, 2.05, 39.23], [-0.08, 4.14, 37.36], [2.44, 0.03, 35.81]], "largest_force_eV_per_A": 0.022}, "notes_on_the_results": {"warnings": ["The slab of Ge₄As₂Te₇ carries a field, by which its levels are put 0.15 eV higher at the interface than in its middle. The values are less sure for that.", "Spin–orbit coupling may close or invert Ge₄As₂Te₇'s gap, so its edges may be out by a few tenths of an eV.", "The comparison with measurements had no search of the whole zone, and took every spin–orbit shift from r²SCAN, so it doesn't test how the edges of Ge₄As₂Te₇ are found here."]}, "run_times": ["structure search with the learned potential PET-MAD and D3 (87 atoms): 152 s on 16 vCPUs (AMD EPYC).", "r²SCAN+rVV10 potentials and edges of a bulk crystal in our DFT code, 2 runs (6 to 13 atoms): 4 to 8 s each on 16 vCPUs (AMD EPYC).", "HSE06 band edges of a bulk crystal in our DFT code, 2 runs (6 to 13 atoms): 31 to 43 s each on 16 vCPUs (AMD EPYC, Intel Xeon).", "r²SCAN+rVV10 relaxation of a slab in our DFT code, 3 runs (39 to 87 atoms): 46 to 268 s each on 16 vCPUs (AMD EPYC).", "r²SCAN+rVV10 single point of a slab in our DFT code, 3 runs (39 to 87 atoms): 30 to 136 s each on 16 vCPUs (AMD EPYC, Intel Xeon).", "HSE06 band edges of MoTe₂, at listed points and over the zone, in our DFT code (6 atoms): 16 s on 16 vCPUs (AMD EPYC).", "HSE06 band edges of Ge₄As₂Te₇, at listed points and over the zone, in our DFT code (13 atoms): 103 s on 16 vCPUs (AMD EPYC).", "HSE06 band edges of Ge₄As₂Te₇ over the zone, without and with spin–orbit coupling, each started from r²SCAN, in our DFT code (13 atoms): 436 s on 16 vCPUs (Intel Xeon)."]}